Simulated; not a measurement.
{"property": "local vibrational modes of a defect", "host": "Hf₀.₅Zr₀.₅O₂ in hafnia's polar orthorhombic form, with Hf and Zr in alternate (001) planes", "formula": "HfZrO4", "defect": "Al on a site of Zr paired with N on a site of O", "symbol": "Al_Zr–N_O", "charge": "+1", "space_group_of_the_host": "Pc", "series": ["Local modes of N on a site of O paired with another defect, in Hf₀.₅Zr₀.₅O₂ in hafnia's polar orthorhombic form, with Hf and Zr in alternate (001) planes", "Local modes of Al_Zr–N_O in Hf₀.₅Zr₀.₅O₂ in hafnia's polar orthorhombic form, with Hf and Zr in alternate (001) planes, by charge", "Local modes of Al_Zr–N_O(+1) across hosts"], "method": "Every value is calculated by DFT, and not measured, in the plane-wave PAW program VASP 6.6.1, and is in the meta-GGA r²SCAN unless it's under another method's name. The cell has 96 sites, on the lattice of r²SCAN in our DFT code, with one mean-value k-point, a cutoff of 500 eV and the PAW files Al, Hf_sv_GW, N_GW_new, O_GW_new and Zr_sv_GW. Its charge has a uniform background, and its forces no correction for that. Each run began with a rough one in PBEsol, from neutral atoms, whose mismatch in charge can set off a BRMIX warning there. The form and spin that it starts from were the lowest at this charge in HSE06, in a search of many sites, shapes and spins in our DFT code, on an earlier build, in which this charge is stable for some Fermi levels. That leaves out states whose carrier spreads into the host's bands. Such a search misses a lower form in about 4% of cases. r²SCAN relaxed that start, and moved each light atom (N#2 and Al#1) by ±0.02 Å along three axes. The other force constants began as the perfect supercell's in r²SCAN, with guessed springs for new bonds. Those that a local mode needs were then calculated, by further moves along it, until at least 95% of it lay along calculated moves. That analysis is by our own code. To compare methods, the screened hybrid HSE06 and the GGAs PBEsol and RPBE were each set to relax the defect in that cell, and to move it there along the highest of those modes, up to three (only the highest of a degenerate set), allowing for a small change in their shape. All keep that one lattice. Each method's own would change its values. There is no dispersion term, spin–orbit coupling, temperature or zero-point expansion of the lattice.", "lab_check": "For modes of heavier atoms, r²SCAN passed a check against 45 measured lines in semiconductors, with none in an oxide. It found no mode for one. Its harmonic values of the rest were 2.0% off on average and 9% at worst, and its changes between defects in one host were 8% off, with the right sign in 269 of the 270 that were over 3%. HSE06 was about 2% off, and PBEsol and RPBE 3 to 4% too low. Over both H and heavier atoms, 45 isotope shifts were 4.6% off. Most of the measured lines were read in abstracts, reviews and tables, and no mode in a gap of the host's bands was among them.", "known_error": "In 95 defects in oxides, nitrides and other crystals with wide gaps, a cell of about twice this size changed local modes by 0.5% on average and 2.6% at most, but for one that relaxed otherwise. A 2×2×2 k-mesh changed those of about 120 defects by 0.2% on average and 3% at most. Harder PAW files at 950 eV changed 115 defects' modes by 0.5% on average and 7% at most. Moving every atom changed three defects' by at most 0.2%. A mode near a band's edge can count as local in one cell and not in another, and one can be missed if it's weakly localised, above all in a gap, or if it lies mostly on a displaced neighbour. Under 1,000 cm⁻¹ HSE06's values, which come from its forces, are now and then rough. ", "definitions": "A local mode here lies outside the perfect crystal's phonon bands (over 1% above their top, or in a gap and 2.5% clear of them), and has at least 30% of its kinetic energy on the light atoms and their neighbours. The defect's other atoms may have modes of their own, which are given apart, and only where they were calculated and lie over 2% above the bands. The point group is that of the atoms within about 3 Å of the defect, to 0.05 Å. Modes that it makes degenerate are given as one, at their mean, since the cell's shape and its k-points can split them, and can lower the point group too. Wavenumbers are harmonic unless they're called anharmonic, and are for each element's commonest isotope. Whether a mode shows in infrared absorption or Raman scattering isn't calculated. A light atom's force constants and own wavenumbers are with every other atom held, along its three principal axes, and aren't lines of a spectrum. Its quartiles are those of the wavenumbers among which its kinetic energy along that axis is shared once all atoms move. Inside the host's bands these are rough, since they rest mostly on the perfect crystal's force constants, and are no sharp lines. A small v is a vacancy.", "structure_in_r²SCAN": {"shape": "One Al lies 0.48 Å from a 7-fold site of Zr, with 5 O at 1.81 to 2.34 Å and 1 N at 1.93 Å. One N lies between the sites, with 1 O at 1.42 Å, 1 Al at 1.93 Å and 1 Hf at 2.34 Å. A 3-fold site of O is empty, 2.46 Å from the Al and 1.05 Å from the N. Those two atoms are 1.93 Å apart.", "point_group": "C1", "atoms_Å": {"Al#1": "0.000 0.000 0.000", "N#2": "0.049 -1.508 -1.200", "O#3": "-1.375 -1.460 -1.214", "O#4": "1.433 0.733 0.834", "O#5": "-1.140 1.110 0.949", "O#6": "-0.440 -1.221 1.424", "O#7": "-0.837 1.013 -1.529", "Hf#8": "0.399 -2.974 -2.992"}, "largest_force_left_eV/Å": 0.007}, "electrons_in_r²SCAN": {"net_spin_μB": 1, "moments_in_the_atoms'_spheres_μB": {"N#2": 0.62, "O#3": 0.08}, "least_gap_within_one_spin_at_the_k_point_eV": 2.41, "energies_of_other_net_spins_above_it_unrelaxed_eV": {"3 μB": 4.36}}, "top_of_the_host's_phonon_bands_in_r²SCAN": "784 cm⁻¹, from the force constants of a perfect cell of 144 sites. Those lack the long-range field of the longest longitudinal optical waves, which may lie higher, or in a gap. Without that field a gap among the optical bands can also close, and a mode in it then isn't listed.", "local_modes": [{"r²SCAN_wavenumber_cm⁻¹": 919, "degeneracy": 1, "lies": "17% above the host's phonon bands", "motion": "It mainly stretches O#3–N#2.", "shares_of_its_kinetic_energy": {"N#2": 0.49, "O#3": 0.49}, "moves_for_a_longest_of_1": {"N#2": "1.00 -0.04 0.01", "O#3": "-0.93 -0.08 0.00"}, "changes_of_bonds_with_those_moves": {"N#2–O#3": 1.93, "N#2–Hf#8": -0.17}, "isotopes_in_r²SCAN": [{"change": "¹⁵N in place of ¹⁴N at N#2", "wavenumber_cm⁻¹": 904, "shift_cm⁻¹": -15.1}, {"change": "¹⁸O in place of ¹⁶O at O#3", "wavenumber_cm⁻¹": 894, "shift_cm⁻¹": -25.4}], "by_method_cm⁻¹": {"r²SCAN": 919, "HSE06": 1001, "PBEsol": 942, "RPBE": 904}, "methods'_range_as_%_of_their_mean": 10.3}], "light_atoms_in_r²SCAN": [{"atom": "N#2", "neighbours_Å": {"O#3": 1.425, "Al#1": 1.927, "Hf#8": 2.342}, "principal_axes": [{"axis": "-1.00 0.08 0.01", "force_constant_eV/Å²": 23.8, "own_wavenumber_cm⁻¹": 679, "quartiles_cm⁻¹": [260, 730, 920]}, {"axis": "0.07 0.75 0.66", "force_constant_eV/Å²": 18.7, "own_wavenumber_cm⁻¹": 602, "quartiles_cm⁻¹": [450, 650, 700]}, {"axis": "0.04 0.66 -0.75", "force_constant_eV/Å²": 7.78, "own_wavenumber_cm⁻¹": 389, "quartiles_cm⁻¹": [310, 400, 450]}]}, {"atom": "Al#1", "neighbours_Å": {"O#4": 1.813, "O#5": 1.852, "O#6": 1.927, "N#2": 1.927, "O#7": 2.016}, "principal_axes": [{"axis": "-0.06 -0.76 -0.65", "force_constant_eV/Å²": 27.9, "own_wavenumber_cm⁻¹": 530, "quartiles_cm⁻¹": [350, 430, 710]}, {"axis": "-1.00 0.07 0.01", "force_constant_eV/Å²": 17.5, "own_wavenumber_cm⁻¹": 420, "quartiles_cm⁻¹": [270, 350, 520]}, {"axis": "-0.04 -0.65 0.76", "force_constant_eV/Å²": 9.11, "own_wavenumber_cm⁻¹": 303, "quartiles_cm⁻¹": [240, 280, 320]}]}], "bonds_by_method_Å": {"N#2–O#3": {"r²SCAN": 1.425, "HSE06": 1.4, "PBEsol": 1.408, "RPBE": 1.429}, "mean from Al#1 to O#4 and O#5": {"r²SCAN": 1.833, "HSE06": 1.831, "PBEsol": 1.848, "RPBE": 1.847}}, "host_crystal": {"primitive_cell_Å": ["0.0000 5.0511 0.0000", "-0.0077 0.0000 5.0781", "5.2654 0.0000 -0.0080"], "supercell_matrices": {"96 sites": [[0, 0, 2], [1, 2, 0], [-2, 0, 1]]}}, "run_times": ["r²SCAN relaxation, force constants and local modes, in VASP, in the small cell (96 atoms): 4,541 s on 32 vCPUs (AMD EPYC).", "HSE06 relaxation and displacements, in VASP, in the small cell (96 atoms): 9,539 s on 32 vCPUs (AMD EPYC).", "PBEsol relaxation and displacements, in VASP, in the small cell (96 atoms): 1,669 s on 16 vCPUs (AMD EPYC).", "RPBE relaxation and displacements, in VASP, in the small cell (96 atoms): 2,835 s on 16 vCPUs (Intel Xeon).", "r²SCAN single point at another spin, in VASP, in the small cell (96 atoms): 496 s on 16 vCPUs (AMD EPYC)."]}